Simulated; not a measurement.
{"formula": "Ra2OsO6", "space_group": "Fm-3m", "property": "effective masses", "method": {"name": "r²SCAN without spin–orbit coupling or phonons, as the bare bands' conductivity masses, averaged over each edge's carriers at 300 K", "program": "The DFT code and BoltzTraP2 26.3.1"}, "notes": ["The distance to the next band is the least at one k-point, among the states within 0.1 eV of the edge.", "Spin–orbit coupling on its heavy atoms can change the masses markedly.", "The remaining notes are on the crystal's structure and ground state.", "Nearly all the compounds of Ra from which the hull is built are copies of like elements' compounds, so a missing competing phase is likelier than usual.", "The gap in r²SCAN is typically 20 to 30% too narrow, by our tests."], "caution": "Some of these results are doubtful; see the notes after them.", "values": {"electron_mass_mₑ": 1.0, "electron_density_of_states_mass_mₑ": 2.1, "effective_density_of_conduction_states_at_300_K_per_cm3": 7.6e+19, "conduction_bottom_at": "X", "distance_to_the_next_conduction_band_eV": 0.66, "hole_mass_mₑ": 4.5, "hole_density_of_states_mass_mₑ": 17, "effective_density_of_valence_states_at_300_K_per_cm3": 1.8e+21, "valence_top_at": "Γ", "distance_to_the_next_valence_band_eV": 0.0}, "structure": {"cell": {"a": 8.4}, "sites": [["Ra", "8c", 0.25, 0.25, 0.25], ["Os", "4a", 0, 0, 0], ["O", "24e", 0.2202, 0, 0]], "relaxed_in": "r²SCAN", "starting_structure": "a guess, made by putting other elements into another crystal's structure, with its cell estimated from like compounds, by learned potentials and a fit to DFT's volumes"}, "ground_state": {"method": "r²SCAN", "program": "dft", "energy_above_hull_meV_per_atom": 0, "magnetic_order": "none"}, "notes_on_the_results": {"notes": ["Three bands meet at the valence top, to within 5 meV."], "on_the_method": {"known_error": "We have no test on bands as narrow as its holes', whose masses depend strongly on the functional, and whose real carriers often hop as small polarons."}}, "run_times": {"this_property": ["r²SCAN single point with band energies, 4 runs (9 atoms, 4×4×4 k-mesh): from 5 s (bands at 1 k-point) to 19 s (bands at 113 k-points) on 4 vCPUs (Intel Xeon), summing to 50 s.", "r²SCAN single point with band energies, 2 runs (9 atoms, 4×4×4 k-mesh, bands at 320 k-points): 6 to 22 s each on 16 vCPUs.", "BoltzTraP2, band interpolation and Boltzmann transport (9 atoms, 8 bands, 217 irreducible k-points): 5 s on 4 vCPUs (AMD EPYC).", "Together these used 11 vCPU-minutes."]}}